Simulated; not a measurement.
{"property": "cleavage with guests", "host": "Cu", "host_structure": "fcc", "plane": "(1 1 1)", "guest": "N between sites", "coverage": "4.52 per nm², which is 1 in 4 of the plane's own cells", "series": ["The cleavage of fcc Cu on (1 1 1), with guests between sites, 1 in 4 cells", "The cleavage of fcc Cu on (1 1 1), with N between sites"], "definition": "The guests lie in an ordered sheet at the cut. The work of separation is the energy to part the crystal at a cut, per unit area, and so is the sum of the two new faces' energies. The rigid one moves the two sides apart with no atom relaxed, and the traction is its slope with the opening. The relaxed work's change for each guest is the guest's energy on the new face less that in the crystal, which is the segregation energy in Rice and Wang's theory of embrittlement. A negative one weakens the crystal. The number of guests is fixed, as in a fast fracture, and every cell is neutral. The relaxed work takes them from their lowest form in the crystal to their lowest on a face, and the rigid one parts the crystal as it has relaxed around them. The rigid values are those of one cut. The cut one layer further along, or one that leaves the guests on the other half, can be weaker. Other defects of the same atoms in the crystal, such as a guest on a host atom's site, with that atom pushed out, weren't searched, and may be lower. The z axis is the plane's normal, so a slab's upper face is (1 1 1).", "method": "r²SCAN in VASP 6.6.1 (a patched build), on 28 sites that are 14.4 Å thick, in a cell of 5.05 × 5.05 Å at 60°, with about 12.5 Å of vacuum once they're apart. The learned potential PET-MAD ranked the plane's cuts, of which r²SCAN's lowest was taken, and searched the clean faces for a reconstruction in this cell. It then relaxed the guest from a grid over the faces and from just under them, and from the crystal's empty spheres near the cut, in 141 relaxations. r²SCAN relaxed the lowest forms, and every value and structure here is DFT's. In the crystal the plane's lattice and the cell's lean were held, and its height relaxed on the coarser mesh, so the traction at no opening isn't quite zero. Moments were tried with the guest in the crystal and on a face. Proposed forms in which a layer peels off, or a whole dense plane of a clean face slides onto other sites, were left out, since in a metastable crystal they begin another phase. The slab's middle, with 4 of its atoms, was held as in the crystal. The rest was relaxed on 36 k-points, and the energy is on 108 k-points, with Methfessel–Paxton smearing of 0.3 eV and, where its faces differ, a dipole correction. A relaxation had that only if the slab has a gap and its two vacuum levels differ by over 1 eV. The closed cell has the same points in the plane, and its cut was opened by lengthening its third vector, with fewer points along that as it opens, which can move the curve's tail by up to 3% of the work. All values are from plane waves to 600 eV and the PAW datasets Cu_GW and N_GW_new. Stresses were corrected for the basis's Pulay stress. The clean cells were run without spin. PBEsol, RPBE and r²SCAN+rVV10 repeated the key energies, and the traction at r²SCAN's peak, as single points on its structures, strained to their own lattices, but for r²SCAN+rVV10, which is on r²SCAN's. The other functionals had the starting moments of r²SCAN's magnetic states, and tried no others. Bader's charges are from critic2. Neighbours are listed out to 3.08 Å, or to 1.22 times the nearest one's distance if that is more, and gaps are those on the k-mesh. There is no spin–orbit coupling, zero-point motion or temperature.", "known_errors": "Values of this sort haven't been checked against measurements. In a few tests, a finer k-mesh, a thicker slab or single points in a second code, our DFT code, moved a guest's change in the relaxed work by about 0.01 eV, or under 1% of its cell's work. A harder search of 9 random cases moved none by over 0.01 eV. Those forms are included, but a face, or a guest on a site, may have a lower one too. The changes in the rigid work and the traction depend far more on the guest's form, and on how it lies to the cut: with N in AlN, two equally low forms give the first as 0.0 and −1.0 eV. ", "change_in_the_relaxed_work_eV_per_guest": {"r2SCAN": -0.7, "PBEsol": -0.71, "RPBE": -0.68, "r2SCAN+rVV10": -0.69}, "agreement_on_that_change": "The methods agree on the sign. They span 0.03 eV, or 4% of their mean size.", "change_in_the_relaxed_work_percent": {"r2SCAN": -16.1, "PBEsol": -15.7, "RPBE": -20.9, "r2SCAN+rVV10": -13.4}, "change_in_the_rigid_work_eV_per_guest": {"r2SCAN": -0.28, "PBEsol": -0.31, "RPBE": -0.26, "r2SCAN+rVV10": -0.26}, "change_in_the_peak_traction_percent": {"r2SCAN": -2.2, "PBEsol": -0.2, "RPBE": -0.7, "r2SCAN+rVV10": -1.7}, "agreement_on_the_traction's_change": "A method is within 1.5 percentage points of zero, so the sign is unsure. The methods span 2 percentage points, or 167% of their mean size.", "relaxed_work_of_separation_J_per_m2": {"with_guests": {"r2SCAN": 2.64, "PBEsol": 2.77, "RPBE": 1.759, "r2SCAN+rVV10": 3.23}, "clean": {"r2SCAN": 3.14, "PBEsol": 3.29, "RPBE": 2.22, "r2SCAN+rVV10": 3.72}}, "peak_traction_GPa": {"with_guests": {"r2SCAN": 21.8, "PBEsol": 23.7, "RPBE": 17.2, "r2SCAN+rVV10": 23.6}, "clean": {"r2SCAN": 22.2, "PBEsol": 23.7, "RPBE": 17.3, "r2SCAN+rVV10": 24.0}}, "cut": {"bonds_broken_in_the_cell": "12 Cu–Cu of 2.53 Å", "outermost_atoms": "4 Cu on both faces", "gap_between_its_atomic_planes_ang": 2.06}, "perfect_crystal_r2SCAN": {"space_group": "Fm-3m (225)", "conventional_cell_to_which_the_indices_refer": {"a_ang": 3.573}, "atoms": [{"element": "Cu", "neighbours_ang": "12 Cu at 2.527", "bader_charge_e": 0.0}]}, "guest_in_the_crystal_r2SCAN": {"distance_from_the_cut's_middle_ang": 0.0, "neighbours_ang": "6 Cu at 1.917", "bader_charge_e": -1.19, "expansion_along_the_normal_ang": 0.29, "starts_on_the_coarser_mesh": [{"start": "one of the search's", "ended": "as the one given"}, {"start": "a shake of the best", "energy_eV": 0.0}], "structure": {"cell_ang": [[5.053, 0.0, 0.0], [2.527, 4.376, 0.0], [-2.527, -1.459, 14.729]], "atoms_ang": ["Cu 1.319 0.687 1.173", "Cu 2.535 1.448 3.235", "Cu 3.798 2.173 5.302", "Cu 5.061 2.903 7.360", "Cu 6.325 3.632 9.419", "Cu 7.588 4.357 11.486", "Cu 8.804 5.118 13.548", "Cu 2.535 2.903 1.116", "Cu 3.794 3.630 3.235", "Cu 5.061 4.361 5.301", "Cu 6.325 5.091 7.360", "Cu 7.588 5.820 9.420", "Cu 8.855 6.552 11.486", "Cu 10.115 7.279 13.605", "Cu 3.751 0.687 1.173", "Cu 5.061 1.444 3.266", "Cu 6.325 2.173 5.302", "Cu 7.588 2.903 7.360", "Cu 8.851 3.632 9.419", "Cu 10.115 4.361 11.455", "Cu 11.426 5.118 13.548", "Cu 5.061 2.958 1.173", "Cu 6.328 3.630 3.235", "Cu 7.588 4.361 5.302", "Cu 8.852 5.091 7.360", "Cu 10.115 5.821 9.419", "Cu 11.375 6.552 11.486", "Cu 12.642 7.224 13.548", "N 2.535 -0.015 14.725"]}}, "guest_on_a_face_r2SCAN": {"face": "upper", "height_over_the_host's_outermost_atom_ang": 1.0, "neighbours_ang": "3 Cu at 1.811", "bader_charge_e": -0.91, "work_function_eV": {"upper_face": 5.87, "lower_face": 4.86}, "starts_on_the_coarser_mesh": [{"start": "one of the search's", "ended": "as the one given"}, {"start": "one of the search's", "energy_eV": 0.13, "face": "upper", "height_over_the_host's_outermost_atom_ang": 0.99, "neighbours_ang": "3 Cu at 1.812"}, {"start": "one of the search's", "energy_eV": 0.23, "outer_plane_slid_by_ang": 1.46, "face": "upper", "height_over_the_host's_outermost_atom_ang": -0.99, "neighbours_ang": "3 Cu at 1.860, 3 Cu at 1.980, 3 Cu at 3.043"}, {"start": "a shake of the best", "energy_eV": 0.0}], "structure": {"cell_ang": [[5.053, 0.0, 0.0], [2.527, 4.376, 0.0], [0.0, 0.0, 24.9]], "atoms_ang": ["Cu 1.263 0.728 6.293", "Cu 2.528 1.458 8.334", "Cu 3.791 2.188 10.386", "Cu 5.054 2.917 12.439", "Cu 6.320 3.648 14.501", "Cu 7.581 4.376 16.573", "Cu 8.798 5.079 18.642", "Cu 2.528 2.919 6.293", "Cu 3.791 3.646 8.335", "Cu 5.054 4.376 10.386", "Cu 6.318 5.105 12.439", "Cu 7.581 5.832 14.501", "Cu 8.847 6.563 16.540", "Cu 10.108 7.347 18.642", "Cu 3.792 0.728 6.293", "Cu 5.054 1.459 8.335", "Cu 6.318 2.188 10.386", "Cu 7.581 2.917 12.439", "Cu 8.842 3.648 14.501", "Cu 10.108 4.380 16.540", "Cu 11.417 5.079 18.642", "Cu 5.054 2.917 6.292", "Cu 6.317 3.646 8.335", "Cu 7.581 4.376 10.382", "Cu 8.844 5.105 12.439", "Cu 10.108 5.835 14.489", "Cu 11.368 6.563 16.540", "Cu 12.634 7.294 18.562", "N 2.528 1.458 19.638"]}}, "clean_slab_r2SCAN": {"work_function_eV": 4.85, "largest_move_from_the_crystal's_sites_ang": 0.03}, "rigid_opening_with_guests_r2SCAN": {"columns": ["opening_ang", "energy_J_per_m2", "traction_GPa"], "rows": ["0 | 0.0 | 0.61", "0.25 | 0.265 | 18.0", "0.45 | 0.676 | 21.6", "0.49 | 0.763 | 21.8", "0.65 | 1.107 | 20.7", "0.9 | 1.583 | 17.1", "1.4 | 2.242 | 9.6", "2.2 | 2.711 | 3.04", "apart | 2.942 | –"]}, "rigid_opening_clean_r2SCAN": {"columns": ["opening_ang", "energy_J_per_m2", "traction_GPa"], "rows": ["0 | 0.0 | -0.19", "0.25 | 0.274 | 18.7", "0.45 | 0.694 | 22.2", "0.65 | 1.133 | 21.2", "0.9 | 1.622 | 17.8", "1.4 | 2.318 | 10.5", "2.2 | 2.866 | 4.09", "apart | 3.148 | –"]}, "run_times": ["r²SCAN relaxation of the crystal, in VASP (1 atoms): 227 s on 16 vCPUs (AMD EPYC).", "a search of cuts and their faces on the learned potential PET-MAD (7 atoms): 66 s on 16 vCPUs (Intel Xeon).", "r²SCAN relaxation of a slab, in VASP (7 atoms): 104 s on 16 vCPUs (AMD EPYC).", "r²SCAN relaxation of a slab, from a shake, in VASP (7 atoms): 236 s on 16 vCPUs (AMD EPYC).", "a search of faces in a wider cell on the learned potential PET-MAD (28 atoms): 185 s on 16 vCPUs (AMD EPYC).", "r²SCAN relaxation of a slab, in VASP, 4 runs (28 to 29 atoms): 208 to 569 s each on 32 vCPUs (AMD EPYC).", "r²SCAN relaxation of a slab, from a shake, in VASP, 2 runs (28 to 29 atoms): 1,334 to 2,309 s each on 32 vCPUs (AMD EPYC).", "a search of a guest's sites on the learned potential PET-MAD (28 atoms): 80 s on 16 vCPUs (AMD EPYC).", "r²SCAN single point of the closed cell, in VASP, 3 runs (28 to 29 atoms): 262 to 1,011 s each on 32 vCPUs (AMD EPYC, Intel Xeon).", "r²SCAN single point of a slab, in VASP, 5 runs (28 to 29 atoms): 342 to 1,817 s each on 32 vCPUs (AMD EPYC, Intel Xeon).", "r²SCAN single point of a partly opened cut, in VASP, 13 runs (28 to 29 atoms): 322 to 804 s each on 32 vCPUs (AMD EPYC, Intel Xeon).", "PBEsol relaxation of the crystal, in VASP (1 atoms): 38 s on 16 vCPUs (AMD EPYC).", "PBEsol single point of the closed cell, in VASP, 2 runs (28 to 29 atoms): 480 to 675 s each on 32 vCPUs (AMD EPYC).", "PBEsol single point of a slab, in VASP, 4 runs (28 to 29 atoms): 244 to 338 s each on 32 vCPUs (AMD EPYC).", "PBEsol single point of a partly opened cut, in VASP, 2 runs (28 to 29 atoms): 206 to 442 s each on 32 vCPUs (AMD EPYC).", "RPBE relaxation of the crystal, in VASP (1 atoms): 43 s on 16 vCPUs (AMD EPYC).", "RPBE single point of the closed cell, in VASP, 2 runs (28 to 29 atoms): 441 to 477 s each on 32 vCPUs (AMD EPYC).", "RPBE single point of a slab, in VASP, 4 runs (28 to 29 atoms): 256 to 374 s each on 32 vCPUs (AMD EPYC).", "RPBE single point of a partly opened cut, in VASP, 2 runs (28 to 29 atoms): 263 to 268 s each on 32 vCPUs (Intel Xeon).", "r²SCAN+rVV10 single point of the closed cell, in VASP, 2 runs (28 to 29 atoms): 865 to 982 s each on 32 vCPUs (AMD EPYC).", "r²SCAN+rVV10 single point of a slab, in VASP, 4 runs (28 to 29 atoms): 476 to 652 s each on 32 vCPUs (AMD EPYC, Intel Xeon).", "r²SCAN+rVV10 single point of a partly opened cut, in VASP, 2 runs (28 to 29 atoms): 475 to 578 s each on 32 vCPUs (AMD EPYC).", "a search of a guest's sites under the faces on the learned potential PET-MAD (28 atoms): 24 s on 16 vCPUs (Intel Xeon).", "r²SCAN trial of moments, in VASP, 3 runs (29 atoms): 408 to 590 s each on 32 vCPUs (AMD EPYC, Intel Xeon).", "a search of a guest's sites in the crystal on the learned potential PET-MAD (28 atoms): 107 s on 16 vCPUs (Intel Xeon).", "r²SCAN relaxation of the crystal with its guest, in VASP (29 atoms): 512 s on 32 vCPUs (AMD EPYC).", "r²SCAN relaxation of the crystal with its guest, from a shake, in VASP (29 atoms): 1,559 s on 32 vCPUs (Intel Xeon)."]}